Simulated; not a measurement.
{"property": "local vibrational modes of a defect", "host": "wurtzite GaN", "formula": "GaN", "defect": "Ca on a site of Ga paired with an interstitial F", "symbol": "Ca_Ga–F_i", "charge": "-1", "space_group_of_the_host": "P6_3mc", "series": ["Local modes of an interstitial F paired with another defect, in wurtzite GaN", "Local modes of Ca_Ga–F_i in wurtzite GaN, by charge", "Local modes of Ca_Ga–F_i(-1) across hosts"], "method": "Every value is calculated by DFT, and not measured, in the plane-wave PAW program VASP 6.6.1, and is in the meta-GGA r²SCAN unless it's under another method's name. The cell has 72 sites, on the lattice of r²SCAN in our DFT code, with one mean-value k-point, a cutoff of 500 eV and the PAW files Ca_sv_GW, F_GW_new, Ga_d_GW and N_GW_new. Its charge has a uniform background, and its forces no correction for that. Each run began with a rough one in PBEsol, from neutral atoms, whose mismatch in charge can set off a BRMIX warning there. The form and spin that it starts from were the lowest at this charge in HSE06, in a search of many sites, shapes and spins in our DFT code, on an earlier build, in which this charge is stable for some Fermi levels. That leaves out states whose carrier spreads into the host's bands. Such a search misses a lower form in about 4% of cases. r²SCAN relaxed that start, and moved the light atom (F#1) by ±0.02 Å along three axes. The other force constants began as the perfect supercell's in r²SCAN, with guessed springs for new bonds. Those that a local mode needs were then calculated, by further moves along it, until at least 95% of it lay along calculated moves. That analysis is by our own code. To compare methods, the screened hybrid HSE06 and the GGAs PBEsol and RPBE were each set to relax the defect in that cell, and to move it there along the highest of those modes, up to three (only the highest of a degenerate set), allowing for a small change in their shape. All keep that one lattice. Each method's own would change its values. There is no dispersion term, spin–orbit coupling, temperature or zero-point expansion of the lattice.", "lab_check": "For modes of heavier atoms, r²SCAN passed a check against 45 measured lines in semiconductors, with none in an oxide. It found no mode for one. Its harmonic values of the rest were 2.0% off on average and 9% at worst, and its changes between defects in one host were 8% off, with the right sign in 269 of the 270 that were over 3%. HSE06 was about 2% off, and PBEsol and RPBE 3 to 4% too low. Over both H and heavier atoms, 45 isotope shifts were 4.6% off. Most of the measured lines were read in abstracts, reviews and tables, and no mode in a gap of the host's bands was among them.", "known_error": "In 95 defects in oxides, nitrides and other crystals with wide gaps, a cell of about twice this size changed local modes by 0.5% on average and 2.6% at most, but for one that relaxed otherwise. A 2×2×2 k-mesh changed those of about 120 defects by 0.2% on average and 3% at most. Harder PAW files at 950 eV changed 115 defects' modes by 0.5% on average and 7% at most. Moving every atom changed three defects' by at most 0.2%. A mode near a band's edge can count as local in one cell and not in another, and one can be missed if it's weakly localised, above all in a gap, or if it lies mostly on a displaced neighbour. Under 1,000 cm⁻¹ HSE06's values, which come from its forces, are now and then rough. ", "definitions": "A local mode here lies outside the perfect crystal's phonon bands (over 1% above their top, or in a gap and 2.5% clear of them), and has at least 30% of its kinetic energy on the light atoms and their neighbours. The defect's other atoms may have modes of their own, which are given apart, and only where they were calculated and lie over 2% above the bands. The point group is that of the atoms within about 3 Å of the defect, to 0.05 Å. Modes that it makes degenerate are given as one, at their mean, since the cell's shape and its k-points can split them, and can lower the point group too. Wavenumbers are harmonic unless they're called anharmonic, and are for each element's commonest isotope. Whether a mode shows in infrared absorption or Raman scattering isn't calculated. A light atom's force constants and own wavenumbers are with every other atom held, along its three principal axes, and aren't lines of a spectrum. Its quartiles are those of the wavenumbers among which its kinetic energy along that axis is shared once all atoms move. Inside the host's bands these are rough, since they rest mostly on the perfect crystal's force constants, and are no sharp lines. A small v is a vacancy.", "notes": ["In its shape's description a list of an atom's neighbours stops at twelve, so more can lie within its range of lengths."], "structure_in_r²SCAN": {"shape": "One F lies between the sites, with 5 Ga at 2.01 to 2.61 Å, 1 Ca at 2.18 Å and 6 N at 2.28 to 2.60 Å. One Ca lies on a 4-fold site of Ga, with 1 F at 2.18 Å and 4 N at 2.22 to 2.36 Å. Those two atoms are 2.18 Å apart.", "point_group": "C1", "atoms_Å": {"F#1": "0.000 0.000 0.000", "Ga#2": "-1.532 0.739 -1.077", "Ga#3": "1.722 0.761 -0.951", "Ga#4": "0.090 -1.954 -0.925", "Ca#5": "0.046 1.573 1.511", "N#6": "-2.011 0.591 0.885", "N#7": "0.103 -2.074 1.060", "N#8": "2.042 0.682 0.958", "N#9": "0.098 1.765 -1.647"}, "largest_force_left_eV/Å": 0.005}, "electrons_in_r²SCAN": {"net_spin_μB": 1, "moments_in_the_atoms'_spheres_μB": {"N#6": 0.54}, "least_gap_within_one_spin_at_the_k_point_eV": 0.7, "energies_of_other_net_spins_above_it_unrelaxed_eV": {"3 μB": 3.5}}, "top_of_the_host's_phonon_bands_in_r²SCAN": "742 cm⁻¹, from the force constants of a perfect cell of 156 sites. Those lack the long-range field of the longest longitudinal optical waves, which may lie higher, or in a gap. Without that field a gap among the optical bands can also close, and a mode in it then isn't listed.", "local_modes": [{"r²SCAN_wavenumber_cm⁻¹": 851, "degeneracy": 1, "lies": "15% above the host's phonon bands", "motion": "It's mostly a motion of other atoms, with under a tenth of its kinetic energy on F#1.", "shares_of_its_kinetic_energy": {"N#8": 0.85, "F#1": 0.04}, "moves_for_a_longest_of_1": {"F#1": "-0.16 -0.01 -0.06", "N#6": "0.04 -0.03 -0.03", "N#7": "-0.02 -0.12 0.05", "N#8": "0.74 0.55 0.39"}, "changes_of_bonds_with_those_moves": {"F#1–Ga#2": -0.17, "F#1–Ga#3": 0.11, "F#1–N#6": -0.17, "F#1–N#7": 0.16, "F#1–N#8": 1.13}, "isotopes_in_r²SCAN": [{"change": "¹⁵N in place of ¹⁴N at N#8", "wavenumber_cm⁻¹": 827, "shift_cm⁻¹": -24.2}], "by_method_cm⁻¹": {"r²SCAN": 851, "HSE06": 854, "PBEsol": 792, "RPBE": 811}, "methods'_range_as_%_of_their_mean": 7.5}, {"r²SCAN_wavenumber_cm⁻¹": 785, "degeneracy": 1, "lies": "6% above the host's phonon bands, but so near them that the longest longitudinal optical waves, which the cell lacks, may reach it", "motion": "It's mostly a motion of other atoms, with under a tenth of its kinetic energy on F#1.", "shares_of_its_kinetic_energy": {"N#7": 0.78, "F#1": 0.06}, "moves_for_a_longest_of_1": {"F#1": "0.02 0.22 -0.08", "N#6": "-0.10 0.10 0.04", "N#7": "0.05 -0.92 0.40", "N#8": "-0.09 -0.03 -0.05", "N#9": "0.00 -0.03 0.05"}, "changes_of_bonds_with_those_moves": {"F#1–Ga#2": -0.11, "F#1–Ga#3": -0.15, "F#1–Ga#4": 0.16, "F#1–Ca#5": -0.12, "F#1–N#6": 0.12, "F#1–N#7": 1.23, "F#1–N#8": -0.16, "F#1–N#9": -0.27}, "isotopes_in_r²SCAN": [{"change": "¹⁵N in place of ¹⁴N at N#7", "wavenumber_cm⁻¹": 765, "shift_cm⁻¹": -19.8}], "by_method_cm⁻¹": {"r²SCAN": 785, "HSE06": 784, "PBEsol": 759, "RPBE": 774}, "methods'_range_as_%_of_their_mean": 3.3}, {"r²SCAN_wavenumber_cm⁻¹": 755, "degeneracy": 1, "lies": "2% above the host's phonon bands, but so near them that the longest longitudinal optical waves, which the cell lacks, may reach it", "motion": "It's mostly a motion of other atoms, with under a tenth of its kinetic energy on F#1.", "shares_of_its_kinetic_energy": {"N#6": 0.64, "F#1": 0.03}, "moves_for_a_longest_of_1": {"F#1": "0.17 -0.03 -0.01", "N#6": "-0.72 0.61 0.34", "N#7": "0.03 0.11 -0.05", "N#8": "0.08 0.09 0.00"}, "changes_of_bonds_with_those_moves": {"F#1–Ga#2": 0.14, "F#1–Ga#3": -0.14, "F#1–N#6": 1.08, "F#1–N#7": -0.15}, "isotopes_in_r²SCAN": [{"change": "¹⁵N in place of ¹⁴N at N#6", "no_value": "It then mixes with other modes, or no longer counts as local."}], "by_method_cm⁻¹": {"r²SCAN": 755, "HSE06": 745, "PBEsol": 802, "RPBE": 800}, "methods'_range_as_%_of_their_mean": 7.3}, {"r²SCAN_wavenumber_cm⁻¹": 506, "degeneracy": 1, "lies": "in the gap between the host's phonon bands, from 342 to 538 cm⁻¹", "motion": "It's mostly a motion of other atoms, with under a tenth of its kinetic energy on F#1.", "shares_of_its_kinetic_energy": {"N#9": 0.73, "Ga#2": 0.04, "Ga#3": 0.03, "N#6": 0.02}, "moves_for_a_longest_of_1": {"F#1": "0.08 0.03 0.03", "Ga#2": "-0.10 -0.02 0.01", "Ga#3": "-0.08 0.02 -0.02", "N#6": "0.03 0.07 -0.14", "N#7": "-0.02 -0.02 -0.04", "N#8": "-0.06 0.05 0.10", "N#9": "1.00 -0.09 0.01"}, "changes_of_bonds_with_those_moves": {"F#1–Ga#2": 0.13, "F#1–Ga#3": -0.11}, "isotopes_in_r²SCAN": [{"change": "¹⁵N in place of ¹⁴N at N#9", "wavenumber_cm⁻¹": 494, "shift_cm⁻¹": -12.1}]}, {"r²SCAN_wavenumber_cm⁻¹": 490, "degeneracy": 1, "lies": "in the gap between the host's phonon bands, from 342 to 538 cm⁻¹", "motion": "It's mostly a motion of other atoms, with under a tenth of its kinetic energy on F#1.", "shares_of_its_kinetic_energy": {"N#8": 0.59, "Ca#5": 0.13, "F#1": 0.09, "Ga#3": 0.03}, "moves_for_a_longest_of_1": {"F#1": "-0.12 -0.20 -0.23", "Ga#3": "-0.03 0.02 0.09", "Ca#5": "-0.16 0.18 0.14", "N#6": "-0.08 -0.05 -0.12", "N#7": "0.03 0.00 0.05", "N#8": "0.63 -0.53 -0.57", "N#9": "0.14 0.01 0.03"}, "changes_of_bonds_with_those_moves": {"F#1–Ga#2": -0.15, "F#1–Ga#4": -0.29, "F#1–Ca#5": 0.53, "F#1–N#8": 0.41}, "isotopes_in_r²SCAN": [{"change": "¹⁵N in place of ¹⁴N at N#8", "wavenumber_cm⁻¹": 481, "shift_cm⁻¹": -9.7}]}, {"r²SCAN_wavenumber_cm⁻¹": 458, "degeneracy": 1, "lies": "in the gap between the host's phonon bands, from 342 to 538 cm⁻¹", "shares_of_its_kinetic_energy": {"N#6": 0.62, "F#1": 0.16, "Ca#5": 0.06, "N#8": 0.03}, "moves_for_a_longest_of_1": {"F#1": "0.36 -0.18 -0.16", "Ga#2": "0.02 0.02 0.07", "Ca#5": "0.14 0.08 0.07", "N#6": "-0.57 -0.40 -0.72", "N#8": "-0.10 0.11 0.14", "N#9": "-0.10 0.02 0.04"}, "changes_of_bonds_with_those_moves": {"F#1–Ga#2": 0.2, "F#1–Ga#3": -0.29, "F#1–Ga#4": -0.25, "F#1–Ca#5": 0.35, "F#1–N#6": 0.55, "F#1–N#8": -0.2}, "isotopes_in_r²SCAN": [{"change": "¹⁵N in place of ¹⁴N at N#6", "wavenumber_cm⁻¹": 449, "shift_cm⁻¹": -9.6}]}, {"r²SCAN_wavenumber_cm⁻¹": 408, "degeneracy": 1, "lies": "in the gap between the host's phonon bands, from 342 to 538 cm⁻¹", "shares_of_its_kinetic_energy": {"F#1": 0.64, "N#8": 0.11, "Ca#5": 0.07}, "moves_for_a_longest_of_1": {"F#1": "-0.76 -0.39 -0.52", "Ga#2": "0.05 0.01 0.05", "Ca#5": "0.16 0.12 0.11", "N#6": "-0.10 -0.05 0.12", "N#7": "0.04 0.00 0.06", "N#8": "-0.41 0.21 0.11", "N#9": "0.14 0.03 0.01"}, "changes_of_bonds_with_those_moves": {"F#1–Ga#2": -0.77, "F#1–Ga#3": 0.55, "F#1–Ga#4": -0.56, "F#1–Ca#5": 0.83, "F#1–N#6": -0.24, "F#1–N#8": 0.73}, "direction_of_F#1's_move": "58° from the c axis"}, {"r²SCAN_wavenumber_cm⁻¹": 392, "degeneracy": 1, "lies": "in the gap between the host's phonon bands, from 342 to 538 cm⁻¹", "shares_of_its_kinetic_energy": {"F#1": 0.46, "N#6": 0.11, "Ca#5": 0.09, "Ga#2": 0.06, "Ga#3": 0.03, "N#9": 0.03, "N#7": 0.02}, "moves_for_a_longest_of_1": {"F#1": "0.35 -0.88 0.31", "Ga#2": "-0.13 0.05 -0.13", "Ga#3": "0.07 0.05 -0.10", "Ga#4": "-0.01 -0.05 -0.06", "Ca#5": "-0.08 0.19 0.23", "N#6": "0.47 0.34 0.04", "N#7": "-0.01 -0.20 0.13", "N#8": "-0.09 0.12 0.06", "N#9": "-0.12 -0.19 0.20"}, "changes_of_bonds_with_those_moves": {"F#1–Ga#2": 0.94, "F#1–Ga#3": 0.3, "F#1–Ga#4": -0.61, "F#1–Ca#5": 0.71, "F#1–N#6": 0.11, "F#1–N#7": -0.7, "F#1–N#8": -0.19, "F#1–N#9": 0.57}, "direction_of_F#1's_move": "72° from the c axis"}, {"r²SCAN_wavenumber_cm⁻¹": 351, "degeneracy": 1, "lies": "in the gap between the host's phonon bands, from 342 to 538 cm⁻¹", "shares_of_its_kinetic_energy": {"F#1": 0.21, "Ca#5": 0.1, "N#6": 0.03}, "moves_for_a_longest_of_1": {"F#1": "-0.50 -0.59 0.64", "Ga#2": "0.06 0.10 0.03", "Ga#3": "0.00 0.06 0.06", "Ga#4": "0.03 -0.02 -0.10", "Ca#5": "0.14 -0.44 -0.08", "N#6": "-0.36 -0.15 -0.15", "N#7": "0.06 -0.12 0.13", "N#8": "0.05 -0.03 -0.16", "N#9": "0.06 -0.23 0.21"}, "changes_of_bonds_with_those_moves": {"F#1–Ga#2": 0.15, "F#1–Ga#3": 0.9, "F#1–Ga#4": -0.18, "F#1–Ca#5": -0.38, "F#1–N#6": -0.31, "F#1–N#7": -0.62, "F#1–N#8": 0.31, "F#1–N#9": 0.57}, "direction_of_F#1's_move": "51° from the c axis"}], "light_atoms_in_r²SCAN": [{"atom": "F#1", "neighbours_Å": {"Ga#2": 2.013, "Ga#3": 2.109, "Ga#4": 2.163, "Ca#5": 2.181, "N#6": 2.275, "N#7": 2.332, "N#8": 2.356, "N#9": 2.416}, "principal_axes": [{"axis": "0.87 -0.16 0.46", "force_constant_eV/Å²": 14.4, "own_wavenumber_cm⁻¹": 453, "quartiles_cm⁻¹": [390, 410, 460]}, {"axis": "-0.25 -0.96 0.14", "force_constant_eV/Å²": 13.2, "own_wavenumber_cm⁻¹": 434, "quartiles_cm⁻¹": [350, 390, 410]}, {"axis": "0.42 -0.23 -0.88", "force_constant_eV/Å²": 9.19, "own_wavenumber_cm⁻¹": 363, "quartiles_cm⁻¹": [260, 320, 350]}]}], "bonds_by_method_Å": {"F#1–Ga#2": {"r²SCAN": 2.013, "HSE06": 2.011, "PBEsol": 2.064, "RPBE": 2.08}}, "host_crystal": {"primitive_cell_Å": ["3.1839 0.0000 0.0000", "-1.5920 2.7574 0.0000", "0.0000 0.0000 5.1846"], "supercell_matrices": {"72 sites": [[-2, 1, 1], [2, -1, 1], [3, 3, 1]]}}, "run_times": ["r²SCAN relaxation, force constants and local modes, in VASP, in the small cell (73 atoms): 15,288 s on 16 vCPUs (AMD EPYC).", "HSE06 relaxation and displacements, in VASP, in the small cell (73 atoms): 11,757 s on 32 vCPUs (AMD EPYC).", "PBEsol relaxation and displacements, in VASP, in the small cell (73 atoms): 3,296 s on 16 vCPUs (AMD EPYC).", "RPBE relaxation and displacements, in VASP, in the small cell (73 atoms): 1,700 s on 16 vCPUs (AMD EPYC).", "r²SCAN single point at another spin, in VASP, in the small cell (73 atoms): 275 s on 16 vCPUs (AMD EPYC)."]}